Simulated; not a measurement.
{"series": "Diffusion of H as an interstitial along grain boundaries of NiSi2 (fluorite)", "what_changes": "the boundary", "about": "These values are gathered from the members' own records, and the series may have further members that aren't given here. A pair of members is compared in the methods that have both. The methods disagree on it if two put it in opposite orders, each by more than any stated margin, and it's otherwise too close to tell if one is within that margin. Signs are counted likewise. A percentage is null where the mean size is within the margin. Agreement between methods doesn't show that they're right.", "quantities": [{"quantity": "migration barrier in the easiest direction, in eV", "methods_and_checks": ["r²SCAN forms and saddles in the DFT code, from a learned potential's search, with the other methods as single points on those structures, scaled to their own lattices. They're at 0 K, with one defect in a small periodic cell. Each migration barrier counts from the lowest state in its own cell, so a boundary that binds the mover can have a higher one than the crystal and still carry more. A migration barrier leaves out the cost of forming the defect. Antisites weren't sought beside a guest, while one of the host's own defects stands for any small group that was found with that atom less or more. Too few measurements could be compared to pass or fail our migration barriers in conducting compounds. The mean error of r²SCAN was 1.56 eV for 3 loosely measured activation energies of guests in films of TiN (205% of their size, with all of ours too high). Such measurements disagree widely, and a film may have open gaps between its grains. "], "members": [{"member": "Σ3 (111)[1-10] symmetric tilt boundary", "r²SCAN": 0.72, "PBEsol": 0.83, "RPBE": 0.57}, {"member": "Σ11 (113)[1-10] symmetric tilt boundary", "r²SCAN": 0.51, "PBEsol": 0.6, "RPBE": 0.51}, {"member": "Σ5 (310)[001] symmetric tilt boundary", "r²SCAN": 0.71, "PBEsol": 0.67, "RPBE": 0.59}, {"member": "Σ5 (210)[001] symmetric tilt boundary", "r²SCAN": 1.05, "PBEsol": 1.03, "RPBE": 0.96}], "agreement": {"margin": 0.05, "all methods": {"on_each_member's_sign": {"agree": 4, "disagree": 0}, "on_each_pair's_order": {"agree": 5, "disagree": 0, "too_close_to_tell": 1}}, "PBEsol against r²SCAN": {"on_each_member's_sign": {"agree": 4, "disagree": 0}, "on_each_pair's_order": {"agree": 5, "disagree": 0, "too_close_to_tell": 1}, "mean_difference": 0.035, "mean_absolute_difference_as_percent_of_the_mean_size": 8.7, "mean_absolute_difference_in_changes_between_members_as_percent_of_their_mean_size": 34.4}, "RPBE against r²SCAN": {"on_each_member's_sign": {"agree": 4, "disagree": 0}, "on_each_pair's_order": {"agree": 5, "disagree": 0, "too_close_to_tell": 1}, "mean_difference": -0.09, "mean_absolute_difference_as_percent_of_the_mean_size": 12.0, "mean_absolute_difference_in_changes_between_members_as_percent_of_their_mean_size": 29.4}}}, {"quantity": "segregation energy of the lowest state, in eV (negative where it's bound)", "methods_and_checks": ["r²SCAN forms and saddles in the DFT code, from a learned potential's search, with the other methods as single points on those structures, scaled to their own lattices. They're at 0 K, with one defect in a small periodic cell. Each migration barrier counts from the lowest state in its own cell, so a boundary that binds the mover can have a higher one than the crystal and still carry more. A migration barrier leaves out the cost of forming the defect. Antisites weren't sought beside a guest, while one of the host's own defects stands for any small group that was found with that atom less or more. Too few measurements could be compared to pass or fail our migration barriers in conducting compounds. The mean error of r²SCAN was 1.56 eV for 3 loosely measured activation energies of guests in films of TiN (205% of their size, with all of ours too high). Such measurements disagree widely, and a film may have open gaps between its grains. "], "members": [{"member": "Σ3 (111)[1-10] symmetric tilt boundary", "r²SCAN": -1.58, "PBEsol": -1.36, "RPBE": -1.38}, {"member": "Σ11 (113)[1-10] symmetric tilt boundary", "r²SCAN": -1.21, "PBEsol": -1.02, "RPBE": -1.11}, {"member": "Σ5 (310)[001] symmetric tilt boundary", "r²SCAN": -1.25, "PBEsol": -1.05, "RPBE": -1.08}, {"member": "Σ5 (210)[001] symmetric tilt boundary", "r²SCAN": -1.38, "PBEsol": -1.15, "RPBE": -1.22}], "agreement": {"margin": 0.05, "all methods": {"on_each_member's_sign": {"agree": 4, "disagree": 0}, "on_each_pair's_order": {"agree": 5, "disagree": 0, "too_close_to_tell": 1}}, "PBEsol against r²SCAN": {"on_each_member's_sign": {"agree": 4, "disagree": 0}, "on_each_pair's_order": {"agree": 5, "disagree": 0, "too_close_to_tell": 1}, "mean_difference": 0.21, "mean_absolute_difference_as_percent_of_the_mean_size": 15.5, "mean_absolute_difference_in_changes_between_members_as_percent_of_their_mean_size": 11.3}, "RPBE against r²SCAN": {"on_each_member's_sign": {"agree": 4, "disagree": 0}, "on_each_pair's_order": {"agree": 5, "disagree": 0, "too_close_to_tell": 1}, "mean_difference": 0.157, "mean_absolute_difference_as_percent_of_the_mean_size": 11.6, "mean_absolute_difference_in_changes_between_members_as_percent_of_their_mean_size": 25.0}}}, {"quantity": "migration barrier in the easiest direction less the perfect crystal's, in eV", "methods_and_checks": ["r²SCAN forms and saddles in the DFT code, from a learned potential's search, with the other methods as single points on those structures, scaled to their own lattices. They're at 0 K, with one defect in a small periodic cell. Each migration barrier counts from the lowest state in its own cell, so a boundary that binds the mover can have a higher one than the crystal and still carry more. A migration barrier leaves out the cost of forming the defect. Antisites weren't sought beside a guest, while one of the host's own defects stands for any small group that was found with that atom less or more. Too few measurements could be compared to pass or fail our migration barriers in conducting compounds. The mean error of r²SCAN was 1.56 eV for 3 loosely measured activation energies of guests in films of TiN (205% of their size, with all of ours too high). Such measurements disagree widely, and a film may have open gaps between its grains. "], "members": [{"member": "Σ3 (111)[1-10] symmetric tilt boundary", "r²SCAN": 0.45, "PBEsol": 0.42, "RPBE": 0.4}, {"member": "Σ11 (113)[1-10] symmetric tilt boundary", "r²SCAN": 0.23, "PBEsol": 0.19, "RPBE": 0.34}, {"member": "Σ5 (310)[001] symmetric tilt boundary", "r²SCAN": 0.44, "PBEsol": 0.26, "RPBE": 0.41}, {"member": "Σ5 (210)[001] symmetric tilt boundary", "r²SCAN": 0.78, "PBEsol": 0.62, "RPBE": 0.78}], "agreement": {"margin": 0.05, "all methods": {"on_each_member's_sign": {"agree": 4, "disagree": 0}, "on_each_pair's_order": {"agree": 5, "disagree": 0, "too_close_to_tell": 1}}, "PBEsol against r²SCAN": {"on_each_member's_sign": {"agree": 4, "disagree": 0}, "on_each_pair's_order": {"agree": 5, "disagree": 0, "too_close_to_tell": 1}, "mean_difference": -0.103, "mean_absolute_difference_as_percent_of_the_mean_size": 21.6, "mean_absolute_difference_in_changes_between_members_as_percent_of_their_mean_size": 34.3}, "RPBE against r²SCAN": {"on_each_member's_sign": {"agree": 4, "disagree": 0}, "on_each_pair's_order": {"agree": 5, "disagree": 0, "too_close_to_tell": 1}, "mean_difference": 0.0075, "mean_absolute_difference_as_percent_of_the_mean_size": 10.0, "mean_absolute_difference_in_changes_between_members_as_percent_of_their_mean_size": 30.7}}}, {"quantity": "activation energy of that mover's dilute flux in the easiest direction less the perfect crystal's, in eV (with the segregation energy counted)", "methods_and_checks": ["r²SCAN forms and saddles in the DFT code, from a learned potential's search, with the other methods as single points on those structures, scaled to their own lattices. They're at 0 K, with one defect in a small periodic cell. Each migration barrier counts from the lowest state in its own cell, so a boundary that binds the mover can have a higher one than the crystal and still carry more. A migration barrier leaves out the cost of forming the defect. Antisites weren't sought beside a guest, while one of the host's own defects stands for any small group that was found with that atom less or more. Too few measurements could be compared to pass or fail our migration barriers in conducting compounds. The mean error of r²SCAN was 1.56 eV for 3 loosely measured activation energies of guests in films of TiN (205% of their size, with all of ours too high). Such measurements disagree widely, and a film may have open gaps between its grains. "], "members": [{"member": "Σ3 (111)[1-10] symmetric tilt boundary", "r²SCAN": -1.13, "PBEsol": -0.94, "RPBE": -0.98}, {"member": "Σ11 (113)[1-10] symmetric tilt boundary", "r²SCAN": -0.98, "PBEsol": -0.82, "RPBE": -0.77}, {"member": "Σ5 (310)[001] symmetric tilt boundary", "r²SCAN": -0.82, "PBEsol": -0.78, "RPBE": -0.67}, {"member": "Σ5 (210)[001] symmetric tilt boundary", "r²SCAN": -0.61, "PBEsol": -0.53, "RPBE": -0.44}], "agreement": {"margin": 0.05, "all methods": {"on_each_member's_sign": {"agree": 4, "disagree": 0}, "on_each_pair's_order": {"agree": 5, "disagree": 0, "too_close_to_tell": 1}}, "PBEsol against r²SCAN": {"on_each_member's_sign": {"agree": 4, "disagree": 0}, "on_each_pair's_order": {"agree": 5, "disagree": 0, "too_close_to_tell": 1}, "mean_difference": 0.117, "mean_absolute_difference_as_percent_of_the_mean_size": 13.3, "mean_absolute_difference_in_changes_between_members_as_percent_of_their_mean_size": 30.8}, "RPBE against r²SCAN": {"on_each_member's_sign": {"agree": 4, "disagree": 0}, "on_each_pair's_order": {"agree": 6, "disagree": 0}, "mean_difference": 0.17, "mean_absolute_difference_as_percent_of_the_mean_size": 19.2, "mean_absolute_difference_in_changes_between_members_as_percent_of_their_mean_size": 11.6}}}]}